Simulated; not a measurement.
{"formula": "Ra2NpS6", "space_group": "P4_2/nmc", "property": "orbital make-up of the electronic states", "method": {"name": "r²SCAN+rVV10, with Löwdin's projections of the states", "program": "our DFT code", "known_error": "In our tests on 61 crystals, our DFT code and VASP agreed within 0.05 eV on a centre and 1 point on a share nine times in ten, but another choice of orbitals often changes a share by 10 to 60% of itself, and typically moves a centre by 0.1 eV, or by 0.3 for an early metal's d and 0.7 for a metal's p."}, "notes": ["Our DFT code projects the states on free atoms' orbitals, made orthogonal by Löwdin's method, and our own script averages over energy, so counts and shares are approximate.", "A shell's centre is the mean energy of the middle 80% of its filled states, over all its element's atoms, and its marks are the means around their 10% and 90% points. Its count includes its share of the bonds, so a formally empty shell has one too.", "Energies are from the valence-band top, and states are counted down to −12 eV, or −17 for Np 6d and S 3p. A shell may have gaps between its marks, so its centre is a mean and needn't be a level. Weight in a distant band can pull a mark far out, and the centre too.", "In reality the 5f states of Np are much changed by spin–orbit coupling and by correlation, which are left out, so their figures are only a rough guide.", "The shares of the highest filled and the lowest empty state are means over any states that are degenerate with them. Those within 0.3 eV can differ, since a flatter band nearby can outweigh that state.", "The rest of the states lies in shells that aren't named, such as most elements' outer s, or in no orbital, as between the atoms. Most metals' empty p shells aren't projected on, so their neighbours' counts and shares take in part of that weight.", "The empty d shell of Ra is projected on for the shares, and not for the counts.", "The d shells of Ra and Np are wide enough to take in part of the neighbours' states, so their weight in the filled states can be too high.", "The remaining notes are on the crystal's structure and ground state.", "Nearly all the compounds of Ra from which the hull is built are copies of like elements' compounds, so a missing competing phase is likelier than usual.", "A partly filled 5f shell has several states in r²SCAN, and a calculation can end in one that is up to 0.1 eV per atom above the lowest, with another gap and another ranking of the magnetic orders.", "The ground state's moments on neptunium are the spins alone, without the orbital moments that spin–orbit coupling brings. The real moments on neptunium, and their order, may be quite different, or they may vanish.", "r²SCAN puts the filled 5f levels of neptunium too high and the empty ones too low, so the real gap may be much wider than r²SCAN's.", "r²SCAN+rVV10 can choose the wrong magnetic order, or give one to a crystal that really has none."], "caution": "The crystal's structure or ground state is in some doubt; see the notes after the results.", "structure": {"origin_choice": 2, "cell": {"a": 5.516, "c": 15.966}, "sites": [["Ra", "4c", 0.75, 0.25, 0.1163], ["Np", "2a", 0.75, 0.25, 0.75], ["S", "4d", 0.25, 0.25, 0.2298], ["S", "8g", 0.25, 0.5623, 0.4139]], "relaxed_in": "r²SCAN+rVV10", "starting_structure": "a guess, made by putting other elements into another crystal's structure, with its cell estimated from like compounds, by learned potentials and a fit to DFT's volumes"}, "values": {"filled_shells": {"Np 6d": {"electrons_per_atom": 2.4, "centre_eV": null, "lower_mark_eV": null, "upper_mark_eV": -1.5}, "Np 5f": {"electrons_per_atom": 4.0, "centre_eV": -0.86, "lower_mark_eV": -2.2, "upper_mark_eV": -0.2}, "S 3p": {"electrons_per_atom": 4.7, "centre_eV": -2.54, "lower_mark_eV": -5.5, "upper_mark_eV": -0.6}}, "shares_within_0.3_eV_of_the_valence_band_top_percent": {"Np 5f": 50, "S 3p": 45, "Ra 6d": 2, "Np 6d": 1, "the rest": 2}, "shares_within_0.3_eV_of_the_conduction_band_bottom_percent": {"Np 5f": 87, "S 3p": 9, "Ra 6d": 2, "Np 6d": 2, "the rest": 1}, "shares_of_the_highest_filled_state_percent": {"Np 5f": 49, "S 3p": 45, "Np 6d": 3, "Ra 6d": 2, "the rest": 1}, "shares_of_the_lowest_empty_state_percent": {"Np 5f": 97, "Ra 6d": 2, "the rest": 1}, "other_spins_edge_below_the_valence_band_top_eV": 0.23, "other_spins_edge_above_the_conduction_band_bottom_eV": 0.67, "top_and_bottom_have_opposite_spins": false}, "ground_state": {"method": "r²SCAN+rVV10", "program": "our DFT code", "energy_above_hull_meV_per_atom": 4, "magnetic_order": "ferromagnetic", "kind_of_order_is_decided_in_this_method": false}, "notes_on_the_results": {"notes": ["Part of Np 6d lies far down, among the s bands, which pull its lower mark down to −12.6 eV, and can pull its centre too, which comes out at −4.57 eV, so neither is given as a value.", "The remaining notes are on the crystal's structure and ground state.", "The magnetic order is undecided, since the lowest states are too close to rank with confidence."]}, "run_times": {"this_property": ["Our DFT code, r²SCAN+rVV10 single point with density of states, 2 runs (18 atoms, 108 k-points, 400-point k-mesh for the density of states, spin-polarised): 3.1 to 4.0 min each on 16 vCPUs (Intel Xeon).", "Of these, the runs added for the analysis of the shells (methods run: r²SCAN+rVV10) used 65 vCPU-minutes.", "Of these, the runs added for the analysis of the band edges (methods run: r²SCAN+rVV10) used 50 vCPU-minutes.", "A calculation may also rest on runs that weren't added for it."]}}